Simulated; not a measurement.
{"reaction": "PtF6 + AlH(CH3)2 → PtHF5 + Al(CH3)2F", "what": "Exchange of ligands in the gas: F on Pt changes places with H on the Al of AlH(CH3)2.", "about": "One reaction of two uncharged molecules in the gas. The first is a precursor for atomic layer or chemical vapour deposition, a fragment of one or the product of its earlier exchanges, and the other a co-reactant, etchant, by-product or radical that it may meet. Such reactions run where doses overlap, and are only analogues of those on a surface. The reaction was listed by rule, so the same pair may react faster in another way, and its molecules may never have been made. Each is taken as a monomer, though some, such as BH3 and many of Al's, dimerise. Formulas show which atoms are joined, and no multiple bonds.", "method": {"program": "PySCF 2.15.1, in Gaussian basis sets with density fitting. Elements beyond Kr have scalar-relativistic core potentials, and lighter ones no relativity.", "search": "The learned potential OrbMol-v2 searched each molecule's shapes, conformers and spins. It sought the path from random guesses with the bonds half made, and by drawing the free molecules together, and followed each saddle down on both sides. Isomers of one complex are taken to interconvert freely.", "structures": "The lowest few forms of each molecule and the lowest path's saddles were relaxed in ωB97X-D3(BJ), in def2-TZVP with def2-SVP on C and H. So were that path's intermediates, and the reactants' complex and the deepest one where the potential binds them by over 34 kJ/mol, in one whole spin. That functional also gave the harmonic vibrations (by finite differences), the dipoles, the Mayer bond orders and the Hirshfeld charges, whose free atoms are spherical, spin-restricted Hartree–Fock ones.", "energies": "Single points on those structures in def2-TZVPD, with no counterpoise correction. ωB97M-V is the main method, and each molecule has the spin that is lowest in it. Open shells are unrestricted, and so is a singlet saddle, pair's complex or molecule with a partly filled d shell, where ωB97X-D3(BJ) finds that lower. Those states were tested for stability only in that functional, from which the others start. The d⁰ molecules of Cr, Ru and Os were tested too, unless a doubt says otherwise, but are taken as open shells only where all four functionals prefer that by 8 kJ/mol or more, since exact exchange favours it. Other singlet molecules are restricted and untested. r²SCAN has no exact exchange, and usually puts barriers too low. Spin–orbit coupling is left out, but for the levels of free O, OH and halogen atoms, which are from separate first-order PBE0 runs in our DFT code.", "CCSD(T)": "On restricted Hartree–Fock orbitals with a frozen core, in def2-TZVPP, plus MP2's change on going to def2-QZVPP. It isn't extrapolated to a complete basis. Transition metals' outer s and p shells, and the d shells of Ga to Br and In to I, are correlated in these valence bases with no counterpoise correction, which overbinds their saddles and complexes (by up to 26 kJ/mol, or 39%, in a few tests in MP2).", "thermal_terms": "Ideal gases at 1 bar, of rigid rotors with unscaled harmonic vibrations, each in one conformer. The entropy of modes under about 100 cm⁻¹ is damped by Grimme's formula. All the methods share these terms."}, "known_errors": ["Against measurements on small molecules, ωB97M-V missed three of our five marks. Its reaction enthalpies are off by 7 kJ/mol on average (8%) in 27 cases with no transition metal, which passed, and by 20 (24%) in 14 with one, which missed. Its 16 rates of abstraction are off threefold on average, which passed. Its 12 other rates are off twentyfold, and their changes between like cases by 106%, which missed. The worst are its only two of transition metals: Ti(NMe2)4 with NH3 is ten million times too slow, for no known reason, and Fe(CO)4 with H2, which changes spin, 20,000 times too fast. Its 20 activation energies are off by 7 kJ/mol (42%), which missed. In that order CCSD(T), which lacks that Ti case, is off by 6%, 16%, elevenfold, eightfold and 21%. Four more cases have no calculated rate. Nearly all the rates are of silanes and germanes, and none is of Mo, W, Ru, Rh or Ir, nor of an exchange between centres, a silylation, an addition to an oxo or a transfer of O.", "In 47 random cases with a rate, most of them small, a separate search from other random starts gave one over ten times higher in 1 (2%), by 300,000 times, and over ten times lower in 2.", "DFT refines only the potential's lowest saddle for a stage, unless that fails. "], "molecules": {"PtF6": {"spin": "triplet", "other_spins_over_it_kJ_mol": {"singlet, as one determinant that mixes spins (⟨S²⟩ is 1.00 in ωB97M-V), so the pure spin's gap can be twice this": {"ωB97M-V": 18.5, "PW6B95-D3(BJ)": 15.6, "PBE0-D3(BJ)": 16.4, "r²SCAN-D4": 15.9}}, "reacting_bonds": ["Pt–F 1.82 Å, order 0.93"], "charges_e": ["Pt +1.05"], "dipole_D": 0.0, "symmetry_number": 24}, "AlH(CH3)2": {"spin": "singlet", "reacting_bonds": ["Al–H 1.59 Å, order 0.94"], "charges_e": ["Al +0.55"], "dipole_D": 0.75, "symmetry_number": 2}, "PtHF5": {"spin": "triplet", "other_spins_over_it_kJ_mol": {"singlet, as one determinant that mixes spins (⟨S²⟩ is 1.00 in ωB97M-V), so the pure spin's gap can be twice this": {"ωB97M-V": 7.3, "PW6B95-D3(BJ)": 27.7, "PBE0-D3(BJ)": 31.5, "r²SCAN-D4": 69.2}}, "reacting_bonds": ["Pt–H 1.54 Å, order 0.87"], "charges_e": ["Pt +0.90"], "dipole_D": 2.25, "symmetry_number": 1}, "Al(CH3)2F": {"spin": "singlet", "reacting_bonds": ["Al–F 1.67 Å, order 1.06"], "charges_e": ["Al +0.65"], "dipole_D": 1.97, "symmetry_number": 2}}, "reaction_enthalpy_at_298_K_kJ_mol": {"ωB97M-V": -306.3, "PW6B95-D3(BJ)": -297.5, "PBE0-D3(BJ)": -290.4, "r²SCAN-D4": -271.4, "CCSD(T)": -288.1, "range": "34.9 kJ/mol, 12% of their mean size", "signs": "agree"}, "of_which_zero_point_kJ_mol": 2.5, "reaction_entropy_at_298_K_J_mol_K": 43.7, "ωB97M-V_reaction_free_energy_at_1_bar_kJ_mol": {"100 °C": -322.4, "200 °C": -326.5, "300 °C": -330.6, "400 °C": -334.6}, "paths": [{"whole_spin": "triplet", "tries": 240, "path": "None was found, which doesn't show that the reaction is slow.", "lowest_complexes_found": [{"what": "the products' complex", "enthalpy_over_the_free_reactants_at_298_K_kJ_mol": {"ωB97M-V": -645.8, "PW6B95-D3(BJ)": -619.0, "PBE0-D3(BJ)": -593.9, "r²SCAN-D4": -557.1, "range": "88.7 kJ/mol, 15% of their mean size", "signs": "agree"}, "entropy_at_298_K_J_mol_K": -123.5, "parting": ["Pt–F 3.97 Å, order 0.00", "Al–H 3.08 Å, order 0.00"], "forming": ["Pt–H 1.54 Å, order 0.89", "Al–F 1.65 Å, order 1.12"], "other_bonds_between_the_two": ["F–Al 1.88 Å, order 0.54", "F–Al 1.84 Å, order 0.59"], "charge_on_the_first_reactants_atoms_e": -0.51, "spin_on_them": 0.98}, {"what": "the reactants' complex", "enthalpy_over_the_free_reactants_at_298_K_kJ_mol": {"ωB97M-V": -528.2, "PW6B95-D3(BJ)": -506.3, "PBE0-D3(BJ)": -463.5, "r²SCAN-D4": -413.1, "range": "115.1 kJ/mol, 24% of their mean size", "signs": "agree"}, "entropy_at_298_K_J_mol_K": -132.2, "parting": ["Pt–F 2.08 Å, order 0.31", "Al–H 1.60 Å, order 0.83"], "forming": ["Pt–H 4.10 Å, order 0.00", "Al–F 1.83 Å, order 0.68"], "other_bonds_between_the_two": ["F–Al 1.82 Å, order 0.67", "F–Al 1.82 Å, order 0.67"], "charge_on_the_first_reactants_atoms_e": -0.6, "spin_on_them": 0.04}]}], "doubts": ["An open 5d shell has strong spin–orbit coupling, which is left out, and can move these energies by tens of kJ/mol.", "Some of these results are doubtful; see the notes after them."], "notes_on_the_results": {"doubts": ["CCSD(T) is unsure for PtHF5, whose T1 diagnostic is 0.069.", "In ωB97X-D3(BJ) PtHF5 has a singlet form at least 264 kJ/mol lower, in which a new F–H bond has formed, so it may not last.", "At 100 °C and 1 bar a complex's free energy in ωB97M-V is 277 kJ/mol under both the free reactants' and the products'. So once collisions have cooled it the pair can be held there."]}, "run_times": ["search over shapes, conformers and spins, with the learned potential OrbMol-v2, 4 runs (7 to 10 atoms): 15 to 32 s each on 4 vCPUs (AMD EPYC, Intel Xeon).", "ωB97X-D3(BJ) relaxations and vibrations, and single points in four functionals, in PySCF, 2 runs (7 atoms): 4,288 to 4,591 s each on 16 vCPUs (AMD EPYC).", "ωB97X-D3(BJ) relaxations and vibrations, and single points in four functionals, in PySCF, 2 runs (10 atoms): 106 to 127 s each on 4 vCPUs (AMD EPYC).", "search for a reaction's path, with the learned potential OrbMol-v2, 2 runs (17 atoms): 491 to 1,073 s each on 16 vCPUs (AMD EPYC).", "ωB97X-D3(BJ) relaxation of a complex, its vibrations, and single points in four functionals, in PySCF, 2 runs (17 atoms): 2,064 to 2,221 s each on 16 vCPUs (AMD EPYC).", "CCSD(T) in a triple-zeta basis, and MP2 in that and a quadruple-zeta one, in PySCF, 2 runs (7 atoms): 3,444 to 5,432 s each on 16 vCPUs (AMD EPYC).", "CCSD(T) in a triple-zeta basis, and MP2 in that and a quadruple-zeta one, in PySCF (10 atoms): 158 s on 4 vCPUs (AMD EPYC).", "CCSD(T) in a triple-zeta basis, and MP2 in that and a quadruple-zeta one, in PySCF (10 atoms): 176 s on 8 vCPUs (AMD EPYC)."]}